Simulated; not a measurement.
{"material": "F-43m CdSe(110) on Fm-3m Cs₂TeCl₆(110)", "family": "junctions of semiconductors and insulators", "design": {"substrate": "Cs2TeCl6", "film": "CdSe F-43m", "fit": 1}, "method": "One abrupt interface between two stoichiometric slabs in vacuum, at 0 K, with the film strained to the substrate. Indices are on the axes of each space group's standard setting. Each crystal was relaxed beforehand in r²SCAN+rVV10 in VASP. The learned potential PET-MAD ranked its faces and endings, and with D3 chose the arrangement, and but for magnetic metals and some other magnets set the film's thinning and inner displacements and each slab's far face, which DFT holds as they are. r²SCAN+rVV10 in our DFT code (PAW, 480 eV, dipole correction) relaxed up to 6 Å on each side of the interface, and the same atoms of each slab alone, for up to three pairs of endings. The values are those of the pair with the highest work of separation less the cost of its two cuts, which is the potential's less what the bare slabs gain in DFT. Band edges are those of the unstrained bulk crystals in HSE06, plus any spin–orbit shift from r²SCAN in VASP, lined up by the atoms' potentials in each slab's middle, and followed to the interface along any field there.", "check_against_measurements": {"summary": "The valence offsets were compared with published measurements on 103 pairs, whatever face was measured, and the conduction offsets on 40, many of them derived from measured gaps. They were 0.91 and 0.93 eV off (root mean square). Half of the valence offsets were within 0.38 eV, but 19 missed by over 1 eV, and the worst by 3.9 eV. Sorted afterwards, those with a face that is said to be made neutral by a partly filled plane, or with a warning of a field, did no better than predicting no change, and those with a gap of over 6 eV were about 1.2 eV off. The work and the dipole are unchecked. About a fifth of the library was added after this comparison: most of its magnets, ordered alloys and semimetals, every crystal of over 24 atoms, and those with Pr, Nd or a noble gas.", "properties": {"valence offset": {"bar": "missed, with a mean error in a change of 0.92 eV, against a bar of 0.35 and 1.76 for predicting no change", "least_change_taken_as_resolved": "0.95 eV"}, "conduction offset": {"bar": "missed, with a mean error in a change of 0.70 eV, against a bar of 0.35 and 1.42 for predicting no change", "least_change_taken_as_resolved": "0.95 eV"}}}, "known_limit": "Our DFT code often warns that a k-mesh, which is shifted off Γ, lacks the crystal's symmetry. For 107 bulk crystals with that warning, the HSE06 gaps were within 0.1 eV of VASP's. Its effect on the slabs is untested.", "warnings": ["Nothing tests how far the two crystals would react in time, or whether this interface could be grown. Other faces, endings or oxygen contents can give very different values."], "caution": "Some of these results are doubtful; see the notes after them.", "substrate": {"formula": "Cs2TeCl6", "space_group": "Fm-3m", "lattice_lengths_A": [10.383, 10.383, 10.383], "face": "(110)", "cells_in_the_ending": 1, "outer_planes_before_relaxing": "Cl₂, Cs₂TeCl₂ at 1.8 Å (the cut goes through a plane of Cl₄, and leaves it partly filled, with Cl₂)", "on_the_relaxed_bare_face": "each element's outermost atom lies at a depth of 0.0 Å for Cl, 1.7 Å for Te and 1.9 Å for Cs", "hse06_gap_eV": 3.19, "r2scan_rvv10_gap_without_spin_orbit_coupling_eV": 2.78, "spin_orbit_coupling_included": true, "bare_ionisation_energy_eV": 6.93, "bare_electron_affinity_eV": 3.74}, "film": {"formula": "CdSe", "space_group": "F-43m", "lattice_lengths_A": [6.111, 6.111, 6.111], "face": "(110)", "cells_in_the_ending": 1, "outer_planes_before_relaxing": "CdSe, CdSe at 2.2 Å", "on_the_relaxed_bare_face": "each element's outermost atom lies at a depth of 0.0 Å for Se and 0.8 Å for Cd", "note": "The lattice lengths are the unstrained crystal's, and the bare levels the strained film's.", "hse06_gap_eV": 1.39, "r2scan_rvv10_gap_without_spin_orbit_coupling_eV": 1.01, "spin_orbit_coupling_included": true, "bare_ionisation_energy_eV": 6.14, "bare_electron_affinity_eV": 4.75}, "fit": "3 cells of CdSe(110) on 1 of Cs₂TeCl₆(110), with [1-1-2] along [1-10], in 76.2 Å² and 111 atoms; the film is strained by −1.9% and −1.9% in the plane and +2.0% along its normal", "values": {"valence_offset_eV": 1.44, "conduction_offset_eV": -0.36, "work_of_separation_J_per_m2": 0.13, "shortest_distance_across_A": 2.79, "interface_dipole_eV": 0.65, "alignment": "straddling (type I), with the lower conduction edge in CdSe and the higher valence edge in CdSe"}, "standard_errors": {}, "definitions": {"valence_offset_eV": "The film's valence edge less the substrate's.", "conduction_offset_eV": "The film's conduction edge less the substrate's.", "work_of_separation_J_per_m2": "The energy to part the interface into two relaxed slabs, with the film still strained.", "shortest_distance_across_A": "The shortest distance between an atom of the substrate and one of the film.", "interface_dipole_eV": "How far joining raises the film's levels against the substrate's, from where a common vacuum level puts them."}, "search": ["the learned potential PET-MAD, with D3's dispersion, relaxed 32 placings, and has a work of separation of 0.14 J/m² for this one", "Cs₂TeCl₆ ends, before relaxing and in one cell of its face, in Cl₂, Cs₂TeCl₂ at 1.8 Å (the cut goes through a plane of Cl₄, and leaves it partly filled, with Cl₂)", "CdSe ends, before relaxing and in one cell of its face, in CdSe, CdSe at 2.2 Å"], "other_endings": [], "bonding": "shortest distance across 2.79 Å (Cd–Cl, the film's atom first); contacts within 1.17 times their covalent radii and 0.7 Å of both atoms' shortest: Cd–Cl 1.3 per nm² at 2.79 Å, Se–Cs 1.3 per nm² at 3.93 Å", "structure": {"cell_A": [[7.342, 0.0, 0.0], [0.0, 10.383, 0.0], [0.0, 0.0, 56.0]], "symbols": "Cl Cl Cs Cs Te Cl Cl Cl Cl Cl Cl Cs Cs Te Cl Cl Cl Cl Cl Cl Cs Cs Te Cl Cl Cl Cl Cl Cl Cs Cs Te Cl Cl Cl Cl Cl Cl Cs Cs Te Cl Cl Cl Cl Cd Se Cd Se Cd Se Cd Se Cd Se Cd Se Cd Se Cd Se Cd Se Cd Se Cd Se Cd Se Cd Se Cd Se Cd Se Cd Se Cd Se Cd Se Cd Se Cd Se Cd Se Cd Se Cd Se Cd Se Cd Se Cd Se Cd Se Cd Se Cd Se Cd Se Cd Se Cd Se Cd Se", "substrate_atoms": 45, "positions_from_the_learned_potential_A": [[5.49, 0.0, 6.61], [1.86, 10.38, 6.61], [3.67, 2.47, 8.48], [3.68, 7.91, 8.47], [0.0, 10.38, 8.31], [7.34, 7.82, 8.37], [7.34, 2.56, 8.38], [1.79, 10.38, 10.19], [5.55, 10.38, 10.19], [1.88, 5.19, 10.22], [5.46, 5.19, 10.21], [0.0, 7.79, 12.05], [0.0, 2.6, 12.05], [3.67, 5.19, 12.05], [3.67, 2.64, 12.05], [3.67, 7.74, 12.05], [5.47, 5.19, 13.86], [1.87, 5.19, 13.86], [5.54, 10.38, 13.92], [1.8, 10.38, 13.92], [3.67, 2.6, 15.73], [3.67, 7.79, 15.73], [0.0, 0.0, 15.73], [0.0, 7.83, 15.73], [0.0, 2.55, 15.73], [1.8, 0.0, 17.53], [5.54, 0.0, 17.53], [1.87, 5.19, 17.59], [5.47, 5.19, 17.59], [7.29, 7.77, 19.35], [7.31, 2.61, 19.35], [3.66, 5.19, 19.39], [3.64, 2.66, 19.44], [3.67, 7.77, 19.39], [5.5, 5.18, 21.22], [1.89, 5.25, 21.25], [5.42, 0.17, 21.51], [1.59, 10.31, 21.08], [3.95, 2.81, 23.42], [3.73, 7.74, 22.94], [0.13, 0.09, 23.07], [7.29, 7.91, 23.08], [0.34, 2.61, 22.92], [2.25, 10.33, 24.4], [5.95, 0.61, 25.26], [5.46, 7.59, 48.64], [0.36, 8.6, 49.39], [1.4, 7.86, 47.11], [1.44, 5.23, 46.92], [5.11, 7.84, 44.73], [0.26, 8.67, 44.83], [1.4, 7.86, 42.59], [1.44, 5.24, 42.58], [5.07, 7.86, 40.38], [0.21, 8.7, 40.38], [1.4, 7.86, 38.18], [1.44, 5.24, 38.18], [5.07, 7.86, 35.97], [0.21, 8.7, 35.97], [1.4, 7.86, 33.77], [1.44, 5.24, 33.77], [5.12, 7.83, 31.61], [0.24, 8.74, 31.59], [1.48, 7.93, 29.38], [1.33, 5.3, 29.6], [5.58, 7.62, 27.71], [0.56, 8.43, 27.03], [0.57, 0.66, 48.64], [2.8, 1.68, 49.39], [3.84, 0.94, 47.11], [3.89, 8.69, 46.92], [0.21, 0.92, 44.73], [2.7, 1.75, 44.83], [3.84, 0.94, 42.59], [3.88, 8.7, 42.58], [0.17, 0.94, 40.38], [2.66, 1.78, 40.38], [3.84, 0.94, 38.18], [3.88, 8.7, 38.18], [0.17, 0.94, 35.97], [2.66, 1.78, 35.97], [3.84, 0.94, 33.77], [3.88, 8.7, 33.77], [0.16, 0.99, 31.54], [2.69, 1.73, 31.54], [3.81, 0.99, 29.23], [3.98, 8.74, 29.42], [0.39, 0.63, 27.32], [2.68, 1.86, 27.07], [3.01, 4.13, 48.64], [5.25, 5.14, 49.39], [6.29, 4.4, 47.11], [6.34, 1.77, 46.92], [2.66, 4.38, 44.73], [5.15, 5.21, 44.83], [6.29, 4.4, 42.59], [6.33, 1.78, 42.58], [2.62, 4.4, 40.38], [5.11, 5.24, 40.38], [6.29, 4.4, 38.18], [6.33, 1.78, 38.18], [2.62, 4.4, 35.97], [5.11, 5.24, 35.97], [6.29, 4.4, 33.77], [6.33, 1.78, 33.77], [2.68, 4.34, 31.64], [5.16, 5.2, 31.5], [6.25, 4.35, 29.15], [6.35, 1.73, 29.3], [2.89, 4.29, 27.85], [5.12, 5.19, 26.92]], "relaxed_positions_A": [[5.49, 0.0, 6.61], [1.86, 10.38, 6.61], [3.67, 2.47, 8.48], [3.68, 7.91, 8.47], [0.0, 10.38, 8.31], [7.34, 7.82, 8.37], [7.34, 2.56, 8.38], [1.79, 10.38, 10.19], [5.55, 10.38, 10.19], [1.88, 5.19, 10.22], [5.46, 5.19, 10.21], [0.0, 7.79, 12.05], [0.0, 2.6, 12.05], [3.67, 5.19, 12.05], [3.67, 2.64, 12.05], [3.67, 7.74, 12.05], [5.47, 5.19, 13.86], [1.87, 5.19, 13.86], [5.54, 10.38, 13.92], [1.8, 10.38, 13.92], [3.67, 2.6, 15.73], [3.67, 7.79, 15.73], [0.0, 0.0, 15.73], [0.0, 7.83, 15.73], [0.0, 2.55, 15.73], [1.8, 0.0, 17.53], [5.54, 0.0, 17.53], [1.87, 5.19, 17.59], [5.47, 5.19, 17.59], [7.3, 7.78, 19.39], [7.31, 2.6, 19.39], [3.66, 5.19, 19.4], [3.64, 2.66, 19.43], [3.67, 7.76, 19.38], [5.5, 5.19, 21.21], [1.89, 5.24, 21.23], [5.44, 0.17, 21.47], [1.64, 10.34, 21.08], [3.94, 2.8, 23.43], [3.77, 7.76, 22.95], [0.14, 0.09, 23.06], [7.32, 7.9, 23.05], [0.33, 2.61, 22.95], [2.23, 10.32, 24.41], [5.93, 0.54, 25.21], [5.46, 7.6, 48.63], [0.36, 8.61, 49.38], [1.4, 7.87, 47.1], [1.45, 5.24, 46.91], [5.11, 7.85, 44.72], [0.26, 8.68, 44.82], [1.4, 7.87, 42.58], [1.44, 5.25, 42.57], [5.07, 7.87, 40.37], [0.22, 8.71, 40.37], [1.4, 7.87, 38.17], [1.44, 5.25, 38.17], [5.07, 7.87, 35.96], [0.22, 8.71, 35.96], [1.4, 7.87, 33.76], [1.44, 5.25, 33.76], [5.11, 7.83, 31.61], [0.23, 8.74, 31.58], [1.46, 7.93, 29.39], [1.34, 5.29, 29.58], [5.55, 7.63, 27.7], [0.53, 8.44, 27.03], [0.57, 0.67, 48.63], [2.81, 1.69, 49.38], [3.85, 0.95, 47.1], [3.89, 8.7, 46.91], [0.22, 0.93, 44.72], [2.71, 1.76, 44.82], [3.85, 0.95, 42.58], [3.89, 8.71, 42.57], [0.17, 0.95, 40.37], [2.66, 1.79, 40.37], [3.85, 0.95, 38.17], [3.89, 8.71, 38.17], [0.17, 0.95, 35.96], [2.66, 1.79, 35.96], [3.85, 0.95, 33.76], [3.89, 8.71, 33.76], [0.16, 1.0, 31.54], [2.69, 1.73, 31.52], [3.82, 1.0, 29.21], [3.96, 8.74, 29.41], [0.4, 0.63, 27.33], [2.69, 1.87, 27.03], [3.02, 4.14, 48.63], [5.25, 5.15, 49.38], [6.29, 4.41, 47.1], [6.34, 1.78, 46.91], [2.66, 4.39, 44.72], [5.15, 5.22, 44.82], [6.29, 4.41, 42.58], [6.33, 1.79, 42.57], [2.62, 4.41, 40.37], [5.11, 5.25, 40.37], [6.29, 4.41, 38.17], [6.33, 1.79, 38.17], [2.62, 4.41, 35.96], [5.11, 5.25, 35.96], [6.29, 4.41, 33.76], [6.33, 1.79, 33.76], [2.68, 4.34, 31.65], [5.16, 5.2, 31.48], [6.24, 4.36, 29.15], [6.35, 1.74, 29.28], [2.9, 4.3, 27.83], [5.13, 5.2, 26.89]], "largest_force_eV_per_A": 0.066}, "notes_on_the_results": {"warnings": ["Cs₂TeCl₆'s bare levels, and so the dipole, are those of its partly filled plane, and may be far from a real surface's. So may the line-up, where the crystals hardly bond."]}, "run_times": ["structure search with the learned potential PET-MAD and D3 (111 atoms): 185 s on 16 vCPUs (AMD EPYC).", "r²SCAN+rVV10 potentials and edges of a bulk crystal in our DFT code, 2 runs (2 to 9 atoms): 6 to 7 s each on 16 vCPUs (AMD EPYC, Intel Xeon).", "HSE06 band edges of a bulk crystal in our DFT code, 2 runs (2 to 9 atoms): 10 to 11 s each on 16 vCPUs (AMD EPYC, Intel Xeon).", "r²SCAN+rVV10 relaxation of a slab in our DFT code, 3 runs (45 to 111 atoms): 26 to 176 s each on 16 vCPUs (AMD EPYC).", "r²SCAN+rVV10 single point of a slab in our DFT code, 3 runs (45 to 111 atoms): 24 to 110 s each on 16 vCPUs (AMD EPYC)."]}